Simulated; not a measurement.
{"reaction": "Co(EtCp)2 + CH3 → Co(cyclo[C(CH2CH2)CHCHCHCH])(EtCp) + CH4", "what": "Abstraction in the gas: CH3 takes H from C.", "abbreviations": {"EtCp": "ethylcyclopentadienyl, C7H9"}, "about": "One reaction of two uncharged molecules in the gas. The first is a precursor for atomic layer or chemical vapour deposition, a fragment of one or the product of its earlier exchanges, and the other a co-reactant, etchant, by-product or radical that it may meet. Such reactions run where doses overlap, and are only analogues of those on a surface. The reaction was listed by rule, so the same pair may react faster in another way, and its molecules may never have been made. Each is taken as a monomer, though some, such as BH3 and many of Al's, dimerise. Formulas show which atoms are joined, and no multiple bonds.", "method": {"program": "PySCF 2.15.1, in Gaussian basis sets with density fitting. Elements beyond Kr have scalar-relativistic core potentials, and lighter ones no relativity.", "search": "The learned potential OrbMol-v2 searched each molecule's shapes, conformers and spins. It sought the path from random guesses with the bonds half made, and by drawing the free molecules together, and followed each saddle down on both sides. Isomers of one complex are taken to interconvert freely.", "structures": "The lowest few forms of each molecule and the lowest path's saddles were relaxed in ωB97X-D3(BJ), in def2-TZVP with def2-SVP on C and H. So were that path's intermediates, and the reactants' complex and the deepest one where the potential binds them by over 34 kJ/mol, in one whole spin. That functional also gave the harmonic vibrations (by finite differences), the dipoles, the Mayer bond orders and the Hirshfeld charges, whose free atoms are spherical, spin-restricted Hartree–Fock ones.", "energies": "Single points on those structures in def2-TZVPD, with no counterpoise correction. ωB97M-V is the main method, and each molecule has the spin that is lowest in it. Open shells are unrestricted, and so is a singlet saddle, pair's complex or molecule with a partly filled d shell, where ωB97X-D3(BJ) finds that lower. Those states were tested for stability only in that functional, from which the others start. The d⁰ molecules of Cr, Ru and Os were tested too, unless a doubt says otherwise, but are taken as open shells only where all four functionals prefer that by 8 kJ/mol or more, since exact exchange favours it. Other singlet molecules are restricted and untested. r²SCAN has no exact exchange, and usually puts barriers too low. Spin–orbit coupling is left out, but for the levels of free O, OH and halogen atoms, which are from separate first-order PBE0 runs in our DFT code.", "thermal_terms": "Ideal gases at 1 bar, of rigid rotors with unscaled harmonic vibrations, each in one conformer. The entropy of modes under about 100 cm⁻¹ is damped by Grimme's formula. All the methods share these terms.", "rates": "Transition-state theory from the free reactants over each saddle, with Eckart's tunnelling. That is in series with their meeting, as hard spheres 5 Å across, and with the products' parting, by detailed balance with such a meeting (or for a single product, with its falling apart at kT/h). They're forward rates, in the limit of high pressure, with any complex in a steady state. An error of 10 kJ/mol changes one eightfold at 300 °C. The shared entropies' error can be tenfold too, and isn't in the spread."}, "known_errors": ["Against measurements on small molecules, ωB97M-V missed three of our five marks. Its reaction enthalpies are off by 7 kJ/mol on average (8%) in 27 cases with no transition metal, which passed, and by 20 (24%) in 14 with one, which missed. Its 16 rates of abstraction are off threefold on average, which passed. Its 12 other rates are off twentyfold, and their changes between like cases by 106%, which missed. The worst are its only two of transition metals: Ti(NMe2)4 with NH3 is ten million times too slow, for no known reason, and Fe(CO)4 with H2, which changes spin, 20,000 times too fast. Its 20 activation energies are off by 7 kJ/mol (42%), which missed. In that order CCSD(T), which lacks that Ti case, is off by 6%, 16%, elevenfold, eightfold and 21%. Four more cases have no calculated rate. Nearly all the rates are of silanes and germanes, and none is of Mo, W, Ru, Rh or Ir, nor of an exchange between centres, a silylation, an addition to an oxo or a transfer of O.", "In 47 random cases with a rate, most of them small, a separate search from other random starts gave one over ten times higher in 1 (2%), by 300,000 times, and over ten times lower in 2.", "DFT refines only the potential's lowest saddle for a stage, unless that fails. "], "molecules": {"Co(EtCp)2": {"spin": "doublet", "other_spins_over_it_kJ_mol": {"quartet": {"ωB97M-V": 13.8, "PW6B95-D3(BJ)": 22.4, "PBE0-D3(BJ)": 17.1, "r²SCAN-D4": 60.4}}, "reacting_bonds": ["C–H 1.10 Å, order 0.97"], "charges_e": ["Co +0.11", "C -0.12"], "dipole_D": 0.55, "symmetry_number": 2}, "CH3": {"spin": "doublet", "dipole_D": 0.0, "symmetry_number": 6}, "Co(cyclo[C(CH2CH2)CHCHCHCH])(EtCp)": {"spin": "triplet", "other_spins_over_it_kJ_mol": {"singlet": {"ωB97M-V": 8.6, "PW6B95-D3(BJ)": 11.5, "PBE0-D3(BJ)": 16.5, "r²SCAN-D4": -1.0}}, "charges_e": ["Co +0.11"], "dipole_D": 0.53, "symmetry_number": 1}, "CH4": {"spin": "singlet", "reacting_bonds": ["C–H 1.10 Å, order 1.00"], "dipole_D": 0.0, "symmetry_number": 12}}, "reaction_enthalpy_at_298_K_kJ_mol": {"ωB97M-V": -17.0, "PW6B95-D3(BJ)": -20.3, "PBE0-D3(BJ)": -19.1, "r²SCAN-D4": -19.4, "range": "3.3 kJ/mol, 17% of their mean size", "signs": "agree"}, "of_which_zero_point_kJ_mol": -0.4, "reaction_entropy_at_298_K_J_mol_K": 3.8, "ωB97M-V_reaction_free_energy_at_1_bar_kJ_mol": {"100 °C": -18.5, "200 °C": -18.8, "300 °C": -19.1, "400 °C": -19.5}, "paths": [{"whole_spin": "triplet", "tries": 200, "path": "The lowest found. A lower one may exist.", "stages": [{"saddle_between": "the reactants' complex and the products' complex, by descents on the potential, whose saddle is like this one", "imaginary_mode_cm-1": "1821i", "enthalpy_over_the_free_reactants_at_298_K_kJ_mol": {"ωB97M-V": 51.7, "PW6B95-D3(BJ)": 42.4, "PBE0-D3(BJ)": 37.5, "r²SCAN-D4": 37.2, "range": "14.5 kJ/mol, 34% of their mean size", "signs": "agree"}, "of_which_zero_point_kJ_mol": -3.3, "entropy_at_298_K_J_mol_K": -137.0, "parting": ["C–H 1.32 Å, order 0.53"], "forming": ["C–H 1.37 Å, order 0.53"], "charge_on_the_first_reactants_atoms_e": 0.02, "spin_on_them": 1.5, "structure_Å": "Co 0.00 0.00 0.00; C 1.34 -1.12 -3.36; H 1.58 -0.13 -2.97; H 2.18 -1.55 -3.94; H 0.43 -0.90 -4.30; C 0.76 -2.08 -2.34; H 1.56 -2.49 -1.71; H 0.32 -2.95 -2.87; C -0.30 -1.47 -1.46; C -1.15 -0.37 -1.77; H -1.09 0.25 -2.66; C -1.98 -0.14 -0.64; H -2.71 0.66 -0.53; C -1.73 -1.18 0.33; H -2.22 -1.28 1.29; C -0.71 -2.00 -0.18; H -0.26 -2.86 0.32; C 3.17 -1.98 0.74; H 3.98 -2.63 0.36; H 2.22 -2.51 0.59; H 3.32 -1.86 1.82; C 3.16 -0.63 0.02; H 3.12 -0.78 -1.07; H 4.11 -0.11 0.22; C 2.03 0.27 0.43; C 1.57 1.41 -0.33; H 1.94 1.71 -1.31; C 0.52 2.02 0.39; H -0.08 2.87 0.06; C 0.34 1.28 1.61; H -0.41 1.49 2.38; C 1.32 0.25 1.67; H 1.43 -0.48 2.46; C -0.53 -0.77 -5.26; H -1.40 -1.33 -4.87; H -0.10 -1.21 -6.17; H -0.71 0.31 -5.34"}]}], "rates": {"°C": [100, 200, 300, 400], "log10_rate_constant_cm3_per_molecule_and_s": {"ωB97M-V": [-19.8, -18.6, -17.7, -17.1], "PW6B95-D3(BJ)": [-18.5, -17.6, -16.9, -16.4], "PBE0-D3(BJ)": [-17.9, -17.1, -16.5, -16.0], "r²SCAN-D4": [-17.8, -17.0, -16.4, -15.9], "range": [2.0, 1.6, 1.3, 1.2]}, "ωB97M-V_log10_chance_per_collision": [-10.5, -9.4, -8.6, -8.0], "ωB97M-V_limited_at_300_°C_by": "a saddle", "ωB97M-V_tunnelling_factor_at_the_highest_saddle": [14.0, 4.4, 2.7, 2.0]}, "doubts": ["Some of these results are doubtful; see the notes after them."], "notes_on_the_results": {"doubts": ["In ωB97X-D3(BJ) Co(cyclo[C(CH2CH2)CHCHCHCH])(EtCp) has a singlet form at least 39 kJ/mol lower, in which a new C–C bond has formed, so it may not last."]}, "run_times": ["search over shapes, conformers and spins, with the learned potential OrbMol-v2, 2 runs (32 to 33 atoms): 373 to 531 s each on 16 vCPUs (AMD EPYC, Intel Xeon).", "ωB97X-D3(BJ) relaxations and vibrations, and single points in four functionals, in PySCF, 2 runs (32 to 33 atoms): 17,085 to 18,041 s each on 16 vCPUs (AMD EPYC).", "search over shapes, conformers and spins, with the learned potential OrbMol-v2, 2 runs (4 to 5 atoms): 9 to 13 s each on 4 vCPUs (AMD EPYC, Intel Xeon).", "ωB97X-D3(BJ) relaxations and vibrations, and single points in four functionals, in PySCF, 2 runs (4 to 5 atoms): 15 to 17 s each on 4 vCPUs (AMD EPYC).", "search for a reaction's path, with the learned potential OrbMol-v2, 2 runs (37 atoms): 1,418 to 2,513 s each on 16 vCPUs (AMD EPYC).", "ωB97X-D3(BJ) saddle search and vibrations, and single points in four functionals, in PySCF (37 atoms): 10,228 s on 16 vCPUs (AMD EPYC)."]}